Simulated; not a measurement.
{"material": "Pnma Cr₃C₂(001) on Pm-3m PbTiO₃(100)", "family": "metals on semiconductors and insulators", "design": {"substrate": "PbTiO3 Pm-3m", "film": "Cr3C2", "fit": 1}, "method": "One abrupt interface between two stoichiometric slabs in vacuum, at 0 K, with the film strained to the substrate. Indices are on the axes of each space group's standard setting. Each crystal was relaxed beforehand in r²SCAN+rVV10 in VASP. The learned potential PET-MAD ranked its faces and endings, and with D3 chose the arrangement, and but for magnetic metals and some other magnets set the film's thinning and inner displacements and each slab's far face, which DFT holds as they are. r²SCAN+rVV10 in our DFT code (PAW, 480 eV, dipole correction) relaxed up to 6 Å on each side of the interface, and the same atoms of each slab alone, for up to three pairs of endings. The values are those of the pair with the highest work of separation less the cost of its two cuts, which is the potential's less what the bare slabs gain in DFT. Band edges are those of the unstrained bulk crystals in HSE06, plus any spin–orbit shift from r²SCAN in VASP, lined up by the atoms' potentials in each slab's middle, and followed to the interface along any field there.", "check_against_measurements": {"summary": "The barriers were compared with published measurements on 249 pairs, whatever face was measured and with a pair's two barriers related by its measured gap, and were 0.45 eV off for electrons and 0.53 for holes (root mean square), with the largest misses on wide gaps. Their differences between two substrates under one metal beat predicting none, though for electrons only narrowly without the gaps of over 5 eV, but those between two metals on one substrate didn't: they were 0.44 eV off against 0.38, though 70% of those measured at 0.2 eV or more had the right sign. The works were compared with those of 62 pairs, mostly from liquid drops on ceramics or glass and then raised by 28% (the median by which the solid metals' calculated surface energies exceed their liquids' measured surface tensions), and were 0.76 J/m² too high on average, most of all on nitrides, SiC and diamond, and their differences were worse than predicting none (1.04 against 0.54 J/m²). The dipole is unchecked. Where two metals' barriers were calculated to differ by 0.65 eV or more, the measured difference was typically a third of that, so a ranking of metals is the calculation's, and may not hold in real contacts. The 25 electron barriers that were calculated at 0.6 eV or less, with 1.5 eV or more for holes, were 0.5 eV too low on average. About a fifth of the library was added after this comparison: most of its magnets, ordered alloys and semimetals, every crystal of over 24 atoms, and those with Pr, Nd or a noble gas. Eleven electron barriers with those metals, seven of them Cr's, were then 0.77 eV off, or 0.43 without Cr on BN, which was 2.2 eV too low. Three more were stopped unfinished.", "properties": {"electron barrier": {"bar": "missed, with an error in a change of substrate of 0.63 eV, against a bar of 0.40 and 1.31 for predicting no change", "least_change_taken_as_resolved": "0.65 eV"}, "hole barrier": {"bar": "missed, with an error in a change of substrate of 0.80 eV, against a bar of 0.40 and 1.71 for predicting no change", "least_change_taken_as_resolved": "0.8 eV"}}, "failed": {"a barrier's change between two metals on one substrate": "an error of 0.44 eV, against a bar of 0.40 and 0.38 for predicting no change", "work of separation": "an error in a change of 1.04 J/m², against a bar of 0.45 and 0.54 for predicting no change"}}, "known_limit": "Against measurements of liquid metals on crystals with a gap, this method's works of separation did worse than predicting no change. They are those of ideal, clean faces, and can be many times the measured ones, above all on diamond, SiC and nitrides.", "warnings": ["Cr₃C₂ is taken to have no magnetic order, and so has no spin here, whether or not r²SCAN would give it a moment.", "Nothing tests how far the two crystals would react in time, or whether this interface could be grown. Other faces, endings or oxygen contents can give very different values."], "caution": "Some of these results are doubtful; see the notes after them.", "substrate": {"formula": "PbTiO3", "space_group": "Pm-3m", "lattice_lengths_A": [3.93, 3.93, 3.93], "face": "(100)", "cells_in_the_ending": 1, "outer_planes_before_relaxing": "TiO₂, PbO at 2.0 Å", "on_the_relaxed_bare_face": "each element's outermost atom lies at a depth of 0.0 Å for O, 0.1 Å for Ti and 1.8 Å for Pb", "hse06_gap_eV": 2.71, "r2scan_rvv10_gap_without_spin_orbit_coupling_eV": 1.91, "spin_orbit_coupling_included": true, "bare_ionisation_energy_eV": 6.34, "bare_electron_affinity_eV": 3.63}, "film": {"formula": "Cr3C2", "space_group": "Pnma", "lattice_lengths_A": [5.432, 2.79, 11.383], "face": "(001)", "cells_in_the_ending": 1, "outer_planes_before_relaxing": "Cr, CrC at 0.4 Å, CrC at 1.8 Å, Cr at 2.2 Å", "on_the_relaxed_bare_face": "each element's outermost atom lies at a depth of 0.0 Å for Cr and 0.4 Å for C", "note": "The lattice lengths are the unstrained crystal's, and the bare levels the strained film's.", "bare_work_function_eV": 4.74}, "fit": "2 cells of Cr₃C₂(001) on 2 of PbTiO₃(100), with [010] along [011], in 30.9 Å² and 90 atoms; the film is strained by +2.3% and −0.4% in the plane and −0.6% along its normal", "values": {"electron_barrier_eV": 0.25, "hole_barrier_eV": 2.45, "work_of_separation_J_per_m2": 3.17, "shortest_distance_across_A": 1.97, "interface_dipole_eV": 0.85}, "standard_errors": {"electron_barrier_eV": 0.2, "hole_barrier_eV": 0.2, "interface_dipole_eV": 0.2}, "definitions": {"electron_barrier_eV": "The substrate's conduction edge less the Fermi level.", "hole_barrier_eV": "The Fermi level less the substrate's valence edge.", "work_of_separation_J_per_m2": "The energy to part the interface into two relaxed slabs, with the film still strained.", "shortest_distance_across_A": "The shortest distance between an atom of the substrate and one of the film.", "interface_dipole_eV": "How far joining raises the film's levels against the substrate's, from where a common vacuum level puts them.", "standard_errors": "Rough allowances for tied endings, a field in a slab, charge in r²SCAN's bands or a semimetal's gap on the k-mesh. They aren't statistical, and leave out the method's own error."}, "search": ["the learned potential PET-MAD, with D3's dispersion, relaxed 32 placings of 4 pairs of endings, and has a work of separation of 3.22 J/m² for this one", "PbTiO₃ ends, before relaxing and in one cell of its face, in TiO₂, PbO at 2.0 Å", "Cr₃C₂ ends, before relaxing and in one cell of its face, in Cr, CrC at 0.4 Å, CrC at 1.8 Å, Cr at 2.2 Å"], "other_endings": ["in the same DFT with Cr₃C₂ ending in CrC, CrC at 0.9 Å, Cr at 2.3 Å, CrC at 2.7 Å, which ranks 0.46 J/m² behind: electron barrier 0.45 eV, hole barrier 2.26 eV, dipole +0.15 eV and work of separation 2.70 J/m², with a bare work function of 4.22 eV for Cr₃C₂ and Cr–O nearest across (its joined cell's furthest atom, of C, moved 0.50 Å)"], "bonding": "shortest distance across 1.97 Å (Cr–O, the film's atom first); contacts within 1.17 times their covalent radii and 0.7 Å of both atoms' shortest: Cr–O 19.4 per nm² at 1.97–2.16 Å, C–Ti 3.2 per nm² at 2.16 Å, Cr–Ti 6.5 per nm² at 2.36–2.61 Å", "structure": {"cell_A": [[3.93, 3.93, 0.0], [-3.93, 3.93, 0.0], [0.0, 0.0, 43.2]], "symbols": "Pb O Ti O O Pb O Ti O O Pb O Ti O O Pb O Ti O O Pb O Ti O O Pb O Ti O O Pb O Ti O O Pb O Ti O O Pb O Ti O O Pb O Ti O O C Cr Cr C Cr Cr C C Cr Cr C Cr Cr C Cr Cr C C Cr Cr C Cr Cr C Cr Cr C C Cr Cr C Cr Cr C Cr Cr C C Cr Cr", "substrate_atoms": 50, "positions_from_the_learned_potential_A": [[-3.49, 3.98, 7.03], [1.83, 1.96, 7.01], [-1.84, 5.92, 8.89], [-0.04, 1.93, 8.93], [-2.09, 3.92, 8.9], [-3.72, 3.96, 10.94], [1.88, 1.95, 10.91], [1.96, 1.96, 12.87], [0.0, 1.96, 12.87], [-1.96, 3.93, 12.87], [0.0, 0.0, 14.83], [1.96, 1.96, 14.83], [1.96, 1.96, 16.8], [0.0, 1.96, 16.8], [-1.96, 3.93, 16.8], [0.0, 0.0, 18.76], [1.96, 1.96, 18.76], [1.99, 1.99, 20.67], [-0.02, 1.83, 20.69], [-1.91, 3.91, 20.81], [0.03, 0.12, 22.61], [1.77, 2.08, 22.65], [-1.87, 5.82, 24.55], [0.07, 1.89, 25.13], [-1.95, 3.92, 24.62], [0.44, 3.98, 7.03], [1.83, 5.89, 7.01], [-1.84, 1.99, 8.89], [-0.04, 5.86, 8.93], [1.84, 3.92, 8.9], [0.21, 3.96, 10.94], [1.88, 5.88, 10.91], [-1.96, 1.96, 12.87], [0.0, 5.89, 12.87], [1.96, 3.93, 12.87], [0.0, 3.93, 14.83], [-1.96, 1.96, 14.83], [-1.96, 1.96, 16.8], [0.0, 5.89, 16.8], [1.96, 3.93, 16.8], [0.0, 3.93, 18.76], [-1.96, 1.96, 18.76], [-1.93, 1.99, 20.71], [-0.02, 5.94, 20.82], [1.84, 3.91, 20.69], [0.16, 4.01, 22.6], [2.06, 5.67, 22.75], [-1.97, 2.01, 24.77], [0.02, 5.89, 24.63], [2.02, 3.88, 25.1], [2.07, 3.83, 36.19], [-1.84, 1.85, 36.01], [-3.9, 3.91, 35.67], [0.11, 5.79, 35.52], [1.86, 4.05, 34.09], [-2.58, 2.59, 33.93], [-0.09, 0.1, 33.68], [0.77, 5.13, 32.57], [-0.68, 6.58, 32.34], [-1.21, 1.22, 31.97], [-3.5, 3.51, 30.81], [0.56, 5.34, 30.55], [2.52, 3.38, 30.03], [-1.53, 1.55, 29.78], [-3.19, 3.2, 28.62], [1.3, 4.63, 28.22], [2.73, 3.18, 28.02], [-2.1, 2.11, 26.95], [3.26, 4.56, 26.56], [-0.13, 6.05, 26.6], [0.11, 1.86, 36.19], [0.12, 3.81, 36.01], [-1.94, 5.88, 35.67], [-1.85, 3.82, 35.52], [-0.11, 2.08, 34.09], [-0.62, 4.56, 33.93], [1.87, 2.06, 33.68], [-1.19, 3.17, 32.57], [-2.64, 4.62, 32.34], [0.76, 3.18, 31.97], [-1.54, 5.48, 30.82], [-1.39, 3.38, 30.55], [0.56, 1.42, 30.02], [0.44, 3.51, 29.77], [-1.23, 5.17, 28.61], [-0.68, 2.63, 28.21], [0.75, 1.22, 28.0], [-0.2, 4.14, 27.05], [1.27, 2.71, 26.64], [-2.11, 4.08, 26.61]], "relaxed_positions_A": [[-3.49, 3.98, 7.03], [1.83, 1.96, 7.01], [-1.84, 5.92, 8.89], [-0.04, 1.93, 8.93], [-2.09, 3.92, 8.9], [-3.72, 3.96, 10.94], [1.88, 1.95, 10.91], [1.96, 1.96, 12.87], [0.0, 1.96, 12.87], [-1.96, 3.93, 12.87], [0.0, 0.0, 14.83], [1.96, 1.96, 14.83], [1.96, 1.96, 16.8], [0.0, 1.96, 16.8], [-1.96, 3.93, 16.8], [0.0, 0.0, 18.76], [1.96, 1.96, 18.76], [1.98, 2.0, 20.71], [-0.02, 1.75, 20.68], [-1.83, 3.9, 20.82], [0.04, 0.11, 22.65], [1.78, 2.08, 22.65], [-1.91, 5.86, 24.58], [0.06, 1.88, 25.09], [-1.93, 3.92, 24.62], [0.44, 3.98, 7.03], [1.83, 5.89, 7.01], [-1.84, 1.99, 8.89], [-0.04, 5.86, 8.93], [1.84, 3.92, 8.9], [0.21, 3.96, 10.94], [1.88, 5.88, 10.91], [-1.96, 1.96, 12.87], [0.0, 5.89, 12.87], [1.96, 3.93, 12.87], [0.0, 3.93, 14.83], [-1.96, 1.96, 14.83], [-1.96, 1.96, 16.8], [0.0, 5.89, 16.8], [1.96, 3.93, 16.8], [0.0, 3.93, 18.76], [-1.96, 1.96, 18.76], [-1.92, 1.98, 20.75], [-0.02, 6.01, 20.83], [1.77, 3.91, 20.68], [0.11, 4.01, 22.63], [2.1, 5.7, 22.74], [-1.97, 2.01, 24.78], [0.03, 5.88, 24.62], [2.03, 3.89, 25.07], [2.04, 3.86, 36.21], [-1.87, 1.88, 36.03], [-3.93, 3.95, 35.69], [0.08, 5.82, 35.54], [1.83, 4.08, 34.12], [-2.61, 2.62, 33.96], [-0.12, 0.13, 33.71], [0.74, 5.17, 32.59], [-0.71, 6.62, 32.36], [-1.24, 1.25, 31.99], [-3.5, 3.52, 30.83], [0.54, 5.36, 30.57], [2.53, 3.39, 30.05], [-1.53, 1.55, 29.82], [-3.22, 3.24, 28.58], [1.3, 4.65, 28.28], [2.7, 3.21, 28.01], [-2.11, 2.12, 26.94], [3.22, 4.58, 26.61], [-0.12, 6.03, 26.58], [0.08, 1.9, 36.21], [0.09, 3.85, 36.03], [-1.97, 5.91, 35.69], [-1.88, 3.86, 35.54], [-0.14, 2.12, 34.12], [-0.65, 4.59, 33.96], [1.84, 2.1, 33.71], [-1.22, 3.2, 32.59], [-2.67, 4.65, 32.36], [0.73, 3.22, 31.99], [-1.54, 5.48, 30.83], [-1.41, 3.4, 30.57], [0.56, 1.42, 30.04], [0.43, 3.51, 29.81], [-1.28, 5.22, 28.61], [-0.7, 2.65, 28.27], [0.73, 1.26, 27.97], [-0.23, 4.17, 27.12], [1.26, 2.75, 26.66], [-2.09, 4.08, 26.58]], "largest_force_eV_per_A": 0.021}, "notes_on_the_results": {"warnings": ["The Fermi level has reached r²SCAN's own conduction band, whose carriers hold it back, so the barriers are less sure. The edges are read just behind the relaxed atoms."]}, "run_times": ["structure search with the learned potential PET-MAD and D3 (90 atoms): 234 s on 16 vCPUs (AMD EPYC).", "r²SCAN+rVV10 potentials and edges of a bulk crystal in our DFT code (5 atoms): 7 s on 16 vCPUs (AMD EPYC).", "HSE06 band edges of a bulk crystal in our DFT code (5 atoms): 5 s on 16 vCPUs (AMD EPYC).", "r²SCAN+rVV10 relaxation of a slab in our DFT code, 5 runs (40 to 90 atoms): 56 to 363 s each on 16 vCPUs (AMD EPYC, Intel Xeon).", "r²SCAN+rVV10 single point of a slab in our DFT code, 5 runs (40 to 90 atoms): 27 to 191 s each on 16 vCPUs (AMD EPYC, Intel Xeon)."]}